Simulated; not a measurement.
{"formula": "Hf5Te8", "space_group": "C2/m", "property": "Bader charges", "method": {"name": "r²SCAN+rVV10, with Bader's analysis of the density", "program": "our DFT code", "known_error": "In our tests on over 100 crystals, our DFT code's and VASP's mean charges of an element differed by 0.01 e in the median, and by about 0.3 e at most, in perchlorates, where our DFT code's match a calculation with all the electrons."}, "notes": ["Sites are numbered by element in the order of the structure's list, and are given only where an element's atoms differ by 0.05 e or more.", "A Bader charge is not an oxidation state: in a salt it's usually smaller, and in an alloy it also counts how the atoms share the space.", "Our own script averages the atoms' charges, and gives any maximum of the density on a bond between two like atoms of a non-metal or metalloid to those atoms.", "Electrons between the atoms, as in an electride, count as an atom's unless the density has a maximum there.", "The values leave out spin–orbit coupling."], "structure": {"cell": {"a": 13.221, "b": 8.03, "c": 9.539, "beta": 133.43}, "sites": [["Hf", "2a", 0, 0, 0], ["Hf", "4h", 0, 0.2717, 0.5], ["Hf", "4i", 0.2521, 0, 0.0163], ["Te", "4i", 0.0444, 0, 0.3404], ["Te", "4i", 0.4496, 0, 0.6712], ["Te", "8j", 0.2039, 0.2605, 0.1727]], "relaxed_in": "r²SCAN+rVV10", "starting_structure": "a guess, made by putting other elements into another crystal's structure, and relaxing or resizing it with learned potentials"}, "values": {"mean_charges_e": {"Hf": 1.63, "Te": -1.02}, "charges_of_unlike_sites_e": {"Hf1": 1.54, "Hf2": 1.7, "Hf3": 1.61, "Te1": -1.03, "Te2": -0.97, "Te3": -1.04}, "mean_basin_volumes_Å3": {"Hf": 15.4, "Te": 36.3}}, "ground_state": {"method": "r²SCAN+rVV10", "program": "our DFT code", "energy_above_hull_meV_per_atom": 0, "magnetic_order": "none"}, "run_times": {"this_property": ["Our DFT code, r²SCAN+rVV10 single point with Bader charges (13 atoms, 240 k-points): 32 s on 16 vCPUs (AMD EPYC)."]}}